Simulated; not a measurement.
{"subject": "a clean grain boundary", "material": "Si (diamond)", "boundary": "Σ5 (110)/(7-10)[001] asymmetric tilt boundary", "method": "Plane-wave PAW DFT in our DFT code, at 0 K, without vibrations or spin–orbit coupling. The cell is a periodic bicrystal of 172 atoms, with two equivalent boundaries about 17 Å apart. r²SCAN relaxed its atoms (to 0.01 eV/Å, from a shaken start in place of the program's test for saddles) and its third vector, with the other two held at r²SCAN's bulk lattice. The boundary's energy is the bicrystal's excess over the perfect crystal, on the same k-points in the plane. The work of separation is the energy to part one boundary into two faces in the same repeat, so it has no plastic work and no larger reconstruction. The faces are as the cut leaves them, and may keep part of the boundary. r²SCAN relaxed the faces on a coarser mesh, and their energy is on the bicrystal's. The values in HSE06 and PBEsol are single points on r²SCAN's structures, scaled evenly to each method's own bulk volume. The bicrystal's mesh has 4 k-points (3 in HSE06), a Gaussian smearing of 0.01 eV is extrapolated to none, and the smooth cutoff's middle is 450 eV in r²SCAN, 300 eV in HSE06 and 450 eV in PBEsol. The search for lower electronic states was on for these energies.", "search": "Potentials only proposed the structures. 2,632 trials, many with annealing, varied the grains' slide and the boundary's number of atoms, in one coincidence cell alone. Most ran on Tersoff's and Kumagai's potentials for silicon, scaled to this lattice, and the learned potential PET-MAD ranked the best. The first two searches, which were independent, ended on the same energy. No other form came close on the potential, and r²SCAN relaxed this one. The cut is the weakest that the potential found among 114 flat and wavy ones.", "lab_check": "Our energies of semiconductors' boundaries have no lab check, as we found no usable measurement in Si or Ge.", "our_tests": "These are of samples from all our crystals. Of 62 boundaries searched again, about three times as long and from other seeds, 4 fell by 3 to 5% in energy and no other by over 1%. In 30, grains 1.7 times as thick changed the energy by 1.3% on average (at most 6.5%), and the excess volume by 0.03 Å (10% of its mean). Relaxing 13 again, with no symmetry and the program's own tolerances and test for saddles, left 12 within 0.5%, while one grain of the other transformed. On six, VASP's r²SCAN was within 3% of our DFT code's in the work of separation, and in the energy within 4%, or 0.003 J/m² for a twin of 0.02.", "doubts": ["Its work of separation is an upper bound, as a larger repeat or a further search may find a weaker cut."], "geometry": {"disorientation_deg": 36.9, "lower_grain's_directions": {"x": "[001]", "y": "[1-10]"}, "r²SCAN_lattice_constants_A": [5.444, 5.444, 5.444], "in_series": ["the misorientation of the (310) twin, on other planes through [001], at 26.6° (the plane's inclination to (310))"]}, "boundary_energy_J_m2": {"r²SCAN": 0.449, "HSE06": 0.429, "PBEsol": 0.357}, "work_of_separation_J_m2": {"r²SCAN": 2.82, "HSE06": 2.84, "PBEsol": 2.69}, "agreement": "The methods agree on the sign of the boundary's energy, and span 20% of r²SCAN's value. The methods agree on the sign of the work of separation, and span 5% of r²SCAN's value.", "r²SCAN_plain_faces": {"about": "r²SCAN relaxed the perfect crystal's slab, 14 Å thick or more and in its smallest repeat, at the flat cut on this plane that the potential found weakest. Where the grains' planes differ, it's the mean of their two slabs. The work to those faces is the work of that cleaving less the boundary's energy.", "work_of_cleaving_the_perfect_crystal_J_m2": 3.3, "work_of_separation_to_those_faces_J_m2": 2.86}, "r²SCAN_form": {"about": "A bond joins atoms within 2.95 Å. An atom is disturbed if its nearest shells, of twelve or more atoms, lie, as a root mean square, over a tenth of the shortest bond from their places in either grain. A hole's radius is the distance from its middle to the nearest nucleus. Counts are for one boundary.", "excess_volume_A3_per_A2": 0.08, "repeat_in_coincidence_cells": 1, "repeat's_area_A2": 104.8, "the_boundary's_plane_is": "no mirror or glide plane", "disturbed_atoms_per_nm2": 37.2, "net_bonds_missing_per_nm2": 0.0, "bonds_cut_in_separation_per_nm2": 11.5, "shortest_distances_A": {"bicrystal": {"Si–Si": 2.31}, "bulk": {"Si–Si": 2.36}}, "roomiest_hole's_radius_A": {"bicrystal": 2.55, "bulk": 2.36}}, "r²SCAN_sites": {"about": "The 12 most disturbed of the boundary's unlike sites, and then the bulk's.", "columns": ["element", "height_over_the_boundary_A", "in_each_repeat", "bonds", "shortest_bond_A", "mean_bond_A", "voronoi_volume_A3", "bader_charge_e"], "rows": [["Si", 2.1, 1, 4, 2.35, 2.38, 21.1, -0.03], ["Si", -0.53, 1, 4, 2.34, 2.38, 21.0, -0.03], ["Si", 0.18, 1, 4, 2.34, 2.37, 20.5, -0.05], ["Si", -1.76, 1, 4, 2.33, 2.37, 20.5, -0.05], ["Si", 1.88, 1, 4, 2.34, 2.38, 21.1, -0.04], ["Si", -1.68, 1, 4, 2.33, 2.38, 20.9, -0.04], ["Si", -0.61, 1, 4, 2.31, 2.36, 20.2, -0.05], ["Si", 1.33, 1, 4, 2.32, 2.36, 20.2, -0.06], ["Si", -0.11, 1, 4, 2.32, 2.36, 20.2, -0.05], ["Si", -2.06, 1, 4, 2.32, 2.36, 20.2, -0.05], ["Si", -2.05, 1, 4, 2.33, 2.36, 20.5, -0.05], ["Si", -0.14, 1, 4, 2.32, 2.34, 19.8, 0.02], ["Si", "bulk", null, 4, 2.36, 2.36, 20.2, 0.0]]}, "band_edges_eV": {"about": "The bicrystal's levels are of its sampled k-points alone, which can miss their extremes by tenths of an eV, and a level within about 0.05 eV of an edge can't be told from it. The grains' edges are the perfect crystal's, aligned by the potentials at the atoms in their middles, and where the grains differ, the edge nearer to midgap is taken, and their offset alone narrows the cell's gap. A level beyond its edge, or a gap wider than the crystal's, comes from that sampling or the thin grains, and means only that no level was found in the gap there.", "r²SCAN": {"gap": 0.93, "the_perfect_crystal's_gap": 0.78, "highest_filled_level_over_the_valence_edge": -0.06, "lowest_empty_level_over_the_conduction_edge": 0.09}, "HSE06": {"gap": 1.31, "the_perfect_crystal's_gap": 1.13, "highest_filled_level_over_the_valence_edge": -0.07, "lowest_empty_level_over_the_conduction_edge": 0.12}, "PBEsol": {"gap": 0.65, "the_perfect_crystal's_gap": 0.48, "highest_filled_level_over_the_valence_edge": -0.06, "lowest_empty_level_over_the_conduction_edge": 0.12}}, "r²SCAN_structure": {"about": "The relaxed bicrystal, in Cartesian Å. One boundary lies at z = 16.63, and the other at about -1.", "cell": [[5.444, 0.0, 0.0], [0.0, 19.248, 0.0], [1.565, 7.088, 33.265]], "atoms": ["Si 2.52 2.45 0.96", "Si 0.27 18.80 1.04", "Si 0.77 15.36 1.06", "Si 2.06 9.63 1.09", "Si 0.64 7.76 1.19", "Si 2.04 13.41 1.19", "Si 1.96 5.85 1.30", "Si 0.67 11.52 1.32", "Si 0.68 3.91 1.33", "Si 2.09 17.26 1.34", "Si 4.79 15.41 3.02", "Si 3.37 9.61 3.09", "Si 3.42 1.94 3.10", "Si 3.43 13.48 3.10", "Si 4.75 7.71 3.13", "Si 4.75 19.25 3.14", "Si 3.40 5.77 3.17", "Si 4.74 11.52 3.20", "Si 4.79 3.84 3.26", "Si 3.39 17.32 3.26", "Si 0.67 15.39 4.99", "Si 2.05 13.47 5.02", "Si 2.04 1.93 5.02", "Si 2.03 9.62 5.05", "Si 0.67 7.70 5.06", "Si 0.69 19.25 5.06", "Si 0.68 11.55 5.09", "Si 2.05 5.79 5.10", "Si 2.03 17.31 5.14", "Si 0.70 3.86 5.16", "Si 4.76 15.39 6.93", "Si 3.41 1.93 6.95", "Si 3.40 13.47 6.96", "Si 3.40 9.62 6.98", "Si 4.77 19.25 6.99", "Si 4.77 7.70 6.99", "Si 4.76 11.55 7.00", "Si 3.41 5.78 7.03", "Si 3.40 17.32 7.04", "Si 4.76 3.85 7.06", "Si 0.68 15.40 8.85", "Si 2.04 1.93 8.87", "Si 2.03 13.47 8.88", "Si 0.69 7.70 8.91", "Si 0.68 11.55 8.92", "Si 0.68 19.25 8.92", "Si 2.05 9.63 8.93", "Si 2.05 5.78 8.95", "Si 2.04 17.32 8.96", "Si 0.69 3.86 8.98", "Si 4.74 15.38 10.75", "Si 3.42 21.19 10.77", "Si 3.39 13.46 10.81", "Si 4.76 7.70 10.82", "Si 4.77 11.55 10.85", "Si 4.75 19.25 10.85", "Si 3.42 9.63 10.86", "Si 3.40 17.32 10.89", "Si 3.40 5.77 10.89", "Si 4.77 3.86 10.92", "Si 2.05 21.17 12.65", "Si 0.65 15.40 12.65", "Si 0.70 7.73 12.71", "Si 2.04 13.48 12.74", "Si 0.69 19.25 12.77", "Si 0.70 11.54 12.78", "Si 2.03 17.31 12.81", "Si 2.01 5.77 12.81", "Si 2.08 9.64 12.82", "Si 0.66 3.83 12.89", "Si 3.35 21.24 14.57", "Si 4.77 15.34 14.58", "Si 4.78 7.73 14.59", "Si 3.49 13.40 14.61", "Si 3.40 5.84 14.72", "Si 4.80 11.49 14.72", "Si 3.38 9.62 14.82", "Si 4.67 3.89 14.85", "Si 5.17 19.69 14.87", "Si 2.92 16.80 14.95", "Si 1.52 20.80 16.02", "Si 1.12 15.66 16.11", "Si 4.12 18.23 16.35", "Si 2.14 13.58 16.49", "Si 6.07 7.82 16.52", "Si 6.14 11.72 16.66", "Si 1.95 9.73 16.79", "Si 2.43 6.26 16.81", "Si 5.63 22.47 16.96", "Si 2.78 19.67 17.58", "Si 5.55 16.99 17.77", "Si 4.24 7.34 17.96", "Si 1.45 4.70 18.25", "Si 3.31 13.78 18.51", "Si 4.21 21.29 18.53", "Si 5.10 12.17 18.73", "Si 2.91 9.03 18.89", "Si 1.44 18.48 19.05", "Si 4.23 15.80 19.34", "Si 5.53 6.16 19.49", "Si 2.85 22.79 19.75", "Si 1.48 13.17 19.90", "Si 5.54 20.11 20.11", "Si 4.15 10.55 20.15", "Si 1.48 7.83 20.44", "Si 2.84 17.33 20.54", "Si 5.60 14.78 20.97", "Si 4.16 5.04 21.00", "Si 1.47 21.62 21.29", "Si 2.78 11.97 21.42", "Si 5.55 9.34 21.64", "Si 4.18 18.94 21.65", "Si 2.80 6.66 22.04", "Si 1.50 16.28 22.15", "Si 4.19 13.56 22.45", "Si 5.55 23.13 22.49", "Si 2.82 20.47 22.85", "Si 1.43 10.82 22.92", "Si 4.19 8.17 23.20", "Si 5.55 17.84 23.23", "Si 1.46 5.48 23.58", "Si 2.86 15.09 23.65", "Si 5.53 12.41 24.01", "Si 4.19 21.99 24.04", "Si 2.82 9.67 24.41", "Si 1.47 19.34 24.42", "Si 5.54 7.00 24.76", "Si 4.19 16.67 24.76", "Si 2.82 23.59 25.14", "Si 1.48 13.93 25.16", "Si 4.15 11.25 25.53", "Si 5.55 20.85 25.59", "Si 1.46 8.50 25.94", "Si 2.82 18.17 25.97", "Si 5.58 15.52 26.26", "Si 4.19 5.87 26.33", "Si 1.46 22.45 26.68", "Si 2.82 12.77 26.72", "Si 5.51 10.06 27.03", "Si 4.21 19.67 27.14", "Si 2.83 7.39 27.52", "Si 1.46 17.00 27.53", "Si 4.23 14.37 27.76", "Si 5.54 23.96 27.89", "Si 2.85 21.29 28.17", "Si 1.41 11.56 28.20", "Si 4.17 9.01 28.64", "Si 5.53 18.51 28.74", "Si 2.85 15.79 29.02", "Si 1.47 6.23 29.06", "Si 5.53 13.16 29.28", "Si 4.16 22.80 29.43", "Si 1.48 20.18 29.69", "Si 2.78 10.54 29.83", "Si 5.57 7.86 30.12", "Si 4.10 17.31 30.29", "Si 1.91 14.17 30.45", "Si 2.80 24.29 30.65", "Si 3.70 12.56 30.67", "Si 5.56 21.63 30.93", "Si 2.77 18.99 31.21", "Si 6.90 9.35 31.40", "Si 4.23 25.92 31.59", "Si 6.83 23.11 32.22", "Si 4.57 20.07 32.37", "Si 5.06 16.61 32.38", "Si 6.32 14.62 32.51", "Si 6.39 18.52 32.65", "Si 4.87 12.75 32.68", "Si 2.89 8.11 32.82", "Si 5.89 10.68 33.07", "Si 5.49 24.78 33.16"]}, "notes_on_the_results": {"doubts": ["In r²SCAN, HSE06 and PBEsol the cleaved cell is spin-polarised."]}, "run_times": ["search for the boundary's low forms, on Tersoff's potential for silicon (in LAMMPS) and the learned potential PET-MAD: 1,660 s on 16 vCPUs (AMD EPYC).", "search for the boundary's low forms, on Kumagai's potential for silicon (in LAMMPS) and the learned potential PET-MAD: 1,772 s on 16 vCPUs (AMD EPYC).", "r²SCAN relaxation of the bulk, in our DFT code (2 atoms): 4 s on 16 vCPUs (AMD EPYC).", "r²SCAN relaxation of one form of the boundary, with single points of it and of the perfect crystal, in our DFT code (172 atoms): 196 s on 16 vCPUs (AMD EPYC 9755).", "r²SCAN single points of the bicrystal and the perfect crystal, in our DFT code (172 atoms): 406 s on 32 vCPUs (Intel Xeon).", "search for the weakest cut, on the learned potential PET-MAD (172 atoms): 129 s on 16 vCPUs (Intel Xeon).", "r²SCAN relaxation and single point of the cleaved cell, in our DFT code (172 atoms): 1,748 s on 32 vCPUs (Intel Xeon).", "HSE06 relaxation of the bulk, in our DFT code (2 atoms): 17 s on 16 vCPUs (AMD EPYC).", "HSE06 single points of the bicrystal and the perfect crystal, in our DFT code (172 atoms): 72 s on one H100.", "HSE06 single point of the cleaved cell, in our DFT code (172 atoms): 44 s on one H100.", "PBEsol relaxation of the bulk, in our DFT code (2 atoms): 4 s on 16 vCPUs (AMD EPYC).", "PBEsol single points of the bicrystal and the perfect crystal, in our DFT code (172 atoms): 158 s on 16 vCPUs (AMD EPYC).", "PBEsol single point of the cleaved cell, in our DFT code (172 atoms): 100 s on 32 vCPUs (AMD EPYC).", "search for the perfect crystal's weakest flat cut, on the learned potential PET-MAD (16 atoms): 81 s on 8 vCPUs (AMD EPYC).", "r²SCAN relaxation and single point of the cleaved cell, in our DFT code (16 atoms): 60 s on 8 vCPUs (AMD EPYC).", "r²SCAN relaxation and single point of the cleaved cell, in our DFT code (74 atoms): 353 s on 16 vCPUs (AMD EPYC)."]}